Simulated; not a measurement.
{"material": "I4/mmm Li₂CN₂(101) on Cmc2₁ Si₂N₂O(110)", "family": "junctions of semiconductors and insulators", "design": {"substrate": "Si2N2O", "film": "Li2CN2", "fit": 1}, "method": "One abrupt interface between two stoichiometric slabs in vacuum, at 0 K, with the film strained to the substrate. Indices are on the axes of each space group's standard setting. Each crystal was relaxed beforehand in r²SCAN+rVV10 in VASP. The learned potential PET-MAD ranked its faces and endings, and with D3 chose the arrangement, and but for magnetic metals and some other magnets set the film's thinning and inner displacements and each slab's far face, which DFT holds as they are. r²SCAN+rVV10 in our DFT code (PAW, 480 eV, dipole correction) relaxed up to 6 Å on each side of the interface, and the same atoms of each slab alone, for up to three pairs of endings. The values are those of the pair with the highest work of separation less the cost of its two cuts, which is the potential's less what the bare slabs gain in DFT. Band edges are those of the unstrained bulk crystals in HSE06, plus any spin–orbit shift from r²SCAN in VASP, lined up by the atoms' potentials in each slab's middle, and followed to the interface along any field there.", "check_against_measurements": {"summary": "The valence offsets were compared with published measurements on 103 pairs, whatever face was measured, and the conduction offsets on 40, many of them derived from measured gaps. They were 0.91 and 0.93 eV off (root mean square). Half of the valence offsets were within 0.38 eV, but 19 missed by over 1 eV, and the worst by 3.9 eV. Sorted afterwards, those with a face that is said to be made neutral by a partly filled plane, or with a warning of a field, did no better than predicting no change, and those with a gap of over 6 eV were about 1.2 eV off. The work and the dipole are unchecked. About a fifth of the library was added after this comparison: most of its magnets, ordered alloys and semimetals, every crystal of over 24 atoms, and those with Pr, Nd or a noble gas.", "properties": {"valence offset": {"bar": "missed, with a mean error in a change of 0.92 eV, against a bar of 0.35 and 1.76 for predicting no change", "least_change_taken_as_resolved": "0.95 eV"}, "conduction offset": {"bar": "missed, with a mean error in a change of 0.70 eV, against a bar of 0.35 and 1.42 for predicting no change", "least_change_taken_as_resolved": "0.95 eV"}}}, "known_limit": "Our DFT code often warns that a k-mesh, which is shifted off Γ, lacks the crystal's symmetry. For 107 bulk crystals with that warning, the HSE06 gaps were within 0.1 eV of VASP's. Its effect on the slabs is untested.", "warnings": ["Nothing tests how far the two crystals would react in time, or whether this interface could be grown. Other faces, endings or oxygen contents can give very different values."], "caution": "Some of these results are doubtful; see the notes after them.", "substrate": {"formula": "Si2N2O", "space_group": "Cmc2_1", "lattice_lengths_A": [8.874, 5.489, 4.849], "face": "(110)", "cells_in_the_ending": 1, "outer_planes_before_relaxing": "SiN, O at 0.6 Å, N at 1.2 Å, Si₂ at 1.6 Å", "on_the_relaxed_bare_face": "each element's outermost atom lies at a depth of 0.0 Å for N, 0.4 Å for Si and 0.5 Å for O", "hse06_gap_eV": 6.65, "r2scan_rvv10_gap_without_spin_orbit_coupling_eV": 5.54, "spin_orbit_coupling_included": false, "bare_ionisation_energy_eV": 7.83, "bare_electron_affinity_eV": 1.18}, "film": {"formula": "Li2CN2", "space_group": "I4/mmm", "lattice_lengths_A": [3.635, 3.635, 8.727], "face": "(101)", "cells_in_the_ending": 1, "outer_planes_before_relaxing": "Li, N at 0.4 Å, C at 0.8 Å, N at 1.3 Å", "on_the_relaxed_bare_face": "each element's outermost atom lies at a depth of 0.0 Å for Li, 0.4 Å for N and 0.7 Å for C", "note": "The lattice lengths are the unstrained crystal's, and the bare levels the strained film's.", "hse06_gap_eV": 4.92, "r2scan_rvv10_gap_without_spin_orbit_coupling_eV": 3.94, "spin_orbit_coupling_included": false, "bare_ionisation_energy_eV": 5.0, "bare_electron_affinity_eV": 0.08}, "fit": "3 cells of Li₂CN₂(101) on 2 of Si₂N₂O(110), with [13-1] along [1-12], in 50.6 Å² and 170 atoms; the film is strained by +2.6% and −4.3% in the plane and +1.0% along its normal", "values": {"valence_offset_eV": 1.39, "conduction_offset_eV": -0.34, "work_of_separation_J_per_m2": 1.83, "shortest_distance_across_A": 1.78, "interface_dipole_eV": -1.44, "alignment": "straddling (type I), with the lower conduction edge in Li₂CN₂ and the higher valence edge in Li₂CN₂"}, "standard_errors": {}, "definitions": {"valence_offset_eV": "The film's valence edge less the substrate's.", "conduction_offset_eV": "The film's conduction edge less the substrate's.", "work_of_separation_J_per_m2": "The energy to part the interface into two relaxed slabs, with the film still strained.", "shortest_distance_across_A": "The shortest distance between an atom of the substrate and one of the film.", "interface_dipole_eV": "How far joining raises the film's levels against the substrate's, from where a common vacuum level puts them."}, "search": ["the learned potential PET-MAD, with D3's dispersion, relaxed 32 placings, and has a work of separation of 1.78 J/m² for this one", "Si₂N₂O ends, before relaxing and in one cell of its face, in SiN, O at 0.6 Å, N at 1.2 Å, Si₂ at 1.6 Å", "Li₂CN₂ ends, before relaxing and in one cell of its face, in Li, N at 0.4 Å, C at 0.8 Å, N at 1.3 Å"], "other_endings": [], "bonding": "shortest distance across 1.78 Å (N–Si, the film's atom first); contacts within 1.17 times their covalent radii and 0.7 Å of both atoms' shortest: N–Si 4.0 per nm² at 1.78–1.80 Å, Li–N 7.9 per nm² at 2.04–2.16 Å, Li–O 4.0 per nm² at 2.14–2.22 Å", "structure": {"cell_A": [[4.849, 5.217, 0.0], [-4.849, 5.217, 0.0], [0.0, 0.0, 50.4]], "symbols": "N Si O N Si Si N O Si N N Si O N Si Si N O Si N N Si O N Si Si N O Si N N Si O N Si Si N O Si N N Si O N Si Si N O Si N N Si O N Si Si N O Si N N Si O N Si Si N O Si N N Si O N Si Si N O Si N Li N C N Li Li N C N Li Li N C N Li Li N C N Li Li N C N Li Li N C N Li Li N C N Li Li N C N Li Li N C N Li Li N C N Li Li N C N Li Li N C N Li Li N C N Li Li N C N Li Li N C N Li Li N C N Li Li N C N Li Li N C N Li", "substrate_atoms": 80, "positions_from_the_learned_potential_A": [[0.73, 2.26, 6.7], [2.23, 2.62, 7.11], [2.81, 4.1, 7.22], [-1.67, 6.68, 7.85], [0.03, 6.9, 8.1], [2.43, 5.22, 8.37], [-4.1, 5.41, 8.66], [0.22, 2.77, 9.33], [-0.0, 9.53, 9.78], [3.17, 4.71, 9.84], [0.75, 4.51, 11.32], [2.42, 4.88, 11.38], [-2.17, 6.39, 11.91], [3.17, 3.77, 12.47], [-0.0, 9.22, 12.79], [-2.43, 7.55, 13.03], [0.75, 2.56, 13.34], [0.25, 5.16, 13.9], [-0.0, 6.67, 14.44], [-1.68, 7.06, 14.5], [0.75, 1.61, 15.98], [-2.43, 7.21, 16.05], [2.68, 3.5, 16.58], [-1.68, 6.1, 17.14], [-0.0, 6.34, 17.46], [2.42, 4.66, 17.7], [0.75, 4.89, 18.01], [0.25, 2.27, 18.57], [0.0, 9.0, 19.12], [3.18, 4.16, 19.18], [0.75, 3.96, 20.61], [2.41, 4.39, 20.7], [-2.22, 5.96, 21.09], [-1.7, 8.57, 21.92], [0.01, 8.75, 22.18], [-2.4, 6.99, 22.36], [0.75, 2.04, 22.61], [0.46, 4.62, 23.16], [-0.08, 6.09, 23.69], [-1.71, 6.35, 23.74], [0.73, 7.48, 6.7], [2.23, 7.84, 7.11], [-2.03, 4.1, 7.22], [3.18, 6.68, 7.85], [0.03, 1.68, 8.1], [-2.42, 5.22, 8.37], [0.75, 5.41, 8.66], [0.22, 7.99, 9.33], [-0.0, 4.31, 9.78], [-1.68, 4.71, 9.84], [-4.1, 4.51, 11.32], [-2.43, 4.88, 11.38], [2.68, 6.39, 11.91], [-1.68, 3.77, 12.47], [-0.0, 4.01, 12.79], [2.42, 7.55, 13.03], [0.75, 7.78, 13.34], [-4.59, 5.16, 13.9], [-0.0, 1.45, 14.44], [-1.68, 1.84, 14.5], [0.75, 6.82, 15.98], [2.42, 7.21, 16.05], [-2.17, 3.5, 16.58], [3.17, 6.1, 17.14], [-0.0, 1.12, 17.46], [-2.43, 4.66, 17.7], [-4.1, 4.89, 18.01], [0.25, 7.49, 18.57], [-0.01, 3.78, 19.09], [-1.68, 4.16, 19.17], [0.74, 9.18, 20.67], [-2.43, 4.4, 20.7], [2.55, 5.96, 21.1], [-1.68, 3.31, 21.84], [0.01, 3.48, 22.07], [2.41, 7.02, 22.34], [0.75, 7.31, 22.77], [0.37, 9.92, 23.29], [-0.09, 1.02, 23.69], [3.11, 6.41, 23.73], [0.05, 2.07, 43.7], [0.89, 3.81, 43.34], [2.05, 3.81, 42.95], [3.21, 3.81, 42.55], [-0.72, 7.29, 42.09], [3.24, 3.81, 40.47], [-0.64, 7.29, 40.03], [0.5, 3.82, 39.58], [1.64, 3.84, 39.13], [-2.22, 7.26, 38.75], [1.8, 3.76, 37.09], [-2.05, 7.17, 36.71], [-0.93, 7.24, 36.22], [0.2, 3.84, 35.74], [1.2, 2.04, 35.36], [0.37, 3.76, 33.7], [1.36, 1.95, 33.32], [-2.36, 7.24, 32.83], [-1.23, 7.32, 32.35], [-0.24, 2.04, 31.97], [-1.07, 7.23, 30.31], [-0.08, 2.02, 29.91], [1.03, 2.04, 29.39], [-2.71, 7.27, 28.87], [3.17, 3.74, 28.47], [-2.53, 7.28, 26.55], [3.31, 3.84, 26.27], [-0.4, 5.66, 26.11], [0.52, 1.38, 25.33], [2.38, 4.48, 24.23], [0.05, 5.55, 43.7], [0.89, 7.29, 43.34], [2.05, 7.29, 42.95], [-1.64, 2.07, 42.55], [4.13, 5.55, 42.09], [-1.61, 2.07, 40.47], [4.2, 5.55, 40.03], [0.5, 7.3, 39.58], [1.64, 7.32, 39.13], [2.63, 5.52, 38.75], [1.8, 7.23, 37.09], [2.8, 5.43, 36.71], [3.92, 5.5, 36.22], [0.2, 7.32, 35.74], [1.2, 5.52, 35.36], [0.37, 7.23, 33.7], [1.36, 5.43, 33.32], [2.49, 5.5, 32.83], [3.62, 5.58, 32.35], [-0.24, 5.52, 31.97], [3.78, 5.5, 30.31], [-0.09, 5.52, 29.92], [1.03, 5.49, 29.42], [2.15, 5.46, 28.92], [-1.72, 1.99, 28.71], [2.3, 5.47, 26.85], [-1.36, 2.04, 26.75], [-0.3, 8.96, 26.12], [0.57, 5.92, 25.37], [1.93, 7.41, 25.09], [0.05, 9.03, 43.7], [-3.96, 5.55, 43.34], [-2.8, 5.55, 42.95], [-1.64, 5.55, 42.55], [-0.72, 3.81, 42.09], [-1.61, 5.55, 40.47], [-0.64, 3.81, 40.03], [-4.35, 5.56, 39.58], [-3.21, 5.58, 39.13], [-2.22, 3.78, 38.75], [-3.05, 5.5, 37.09], [-2.05, 3.69, 36.71], [-0.93, 3.77, 36.22], [0.2, 0.36, 35.74], [1.2, 9.0, 35.36], [-4.48, 5.5, 33.7], [1.36, 8.91, 33.32], [-2.36, 3.77, 32.83], [-1.23, 3.84, 32.35], [-0.24, 9.0, 31.97], [-1.07, 3.76, 30.31], [-0.14, 8.98, 29.88], [1.03, 8.98, 29.51], [-2.66, 3.75, 29.13], [-1.75, 5.53, 28.69], [-2.44, 3.73, 27.15], [-1.38, 5.41, 26.75], [-0.42, 1.72, 26.08], [0.9, 8.88, 25.97], [-2.89, 5.14, 24.95]], "relaxed_positions_A": [[0.73, 2.26, 6.7], [2.23, 2.62, 7.11], [2.81, 4.1, 7.22], [-1.67, 6.68, 7.85], [0.03, 6.9, 8.1], [2.43, 5.22, 8.37], [-4.1, 5.41, 8.66], [0.22, 2.77, 9.33], [-0.0, 9.53, 9.78], [3.17, 4.71, 9.84], [0.75, 4.51, 11.32], [2.42, 4.88, 11.38], [-2.17, 6.39, 11.91], [3.17, 3.77, 12.47], [-0.0, 9.22, 12.79], [-2.43, 7.55, 13.03], [0.75, 2.56, 13.34], [0.25, 5.16, 13.9], [-0.0, 6.67, 14.44], [-1.68, 7.06, 14.5], [0.75, 1.61, 15.98], [-2.43, 7.21, 16.05], [2.68, 3.5, 16.58], [-1.68, 6.1, 17.14], [-0.0, 6.34, 17.46], [2.42, 4.66, 17.7], [0.75, 4.89, 18.01], [0.25, 2.27, 18.57], [-0.0, 9.0, 19.12], [3.17, 4.16, 19.18], [0.75, 3.96, 20.61], [2.41, 4.39, 20.71], [-2.2, 5.96, 21.15], [-1.7, 8.58, 21.93], [0.01, 8.76, 22.18], [-2.41, 7.02, 22.39], [0.74, 2.06, 22.62], [0.41, 4.64, 23.16], [-0.09, 6.11, 23.72], [-1.73, 6.4, 23.81], [0.73, 7.48, 6.7], [2.23, 7.84, 7.11], [-2.03, 4.1, 7.22], [3.18, 6.68, 7.85], [0.03, 1.68, 8.1], [-2.42, 5.22, 8.37], [0.75, 5.41, 8.66], [0.22, 7.99, 9.33], [-0.0, 4.31, 9.78], [-1.68, 4.71, 9.84], [-4.1, 4.51, 11.32], [-2.43, 4.88, 11.38], [2.68, 6.39, 11.91], [-1.68, 3.77, 12.47], [-0.0, 4.01, 12.79], [2.42, 7.55, 13.03], [0.75, 7.78, 13.34], [-4.59, 5.16, 13.9], [-0.0, 1.45, 14.44], [-1.68, 1.84, 14.5], [0.75, 6.82, 15.98], [2.42, 7.21, 16.05], [-2.17, 3.5, 16.58], [3.17, 6.1, 17.14], [-0.0, 1.12, 17.46], [-2.43, 4.66, 17.7], [-4.1, 4.89, 18.01], [0.25, 7.49, 18.57], [-0.01, 3.78, 19.09], [-1.68, 4.17, 19.17], [0.74, 9.2, 20.67], [-2.44, 4.41, 20.71], [2.54, 5.97, 21.1], [-1.7, 3.32, 21.85], [-0.0, 3.49, 22.07], [2.4, 7.03, 22.34], [0.73, 7.32, 22.77], [0.39, 9.93, 23.29], [-0.1, 1.03, 23.69], [3.1, 6.42, 23.73], [0.08, 2.01, 43.75], [0.92, 3.75, 43.39], [2.08, 3.74, 43.0], [3.24, 3.74, 42.59], [-0.69, 7.22, 42.13], [3.27, 3.74, 40.51], [-0.61, 7.22, 40.08], [0.53, 3.75, 39.63], [1.67, 3.77, 39.18], [-2.19, 7.19, 38.79], [1.83, 3.69, 37.14], [-2.02, 7.1, 36.75], [-0.89, 7.18, 36.27], [0.23, 3.77, 35.79], [1.23, 1.97, 35.4], [0.4, 3.69, 33.75], [1.4, 1.88, 33.36], [-2.33, 7.18, 32.88], [-1.2, 7.25, 32.4], [-0.2, 1.97, 32.01], [-1.03, 7.17, 30.36], [-0.11, 1.95, 29.97], [1.05, 1.97, 29.56], [-2.65, 7.2, 29.16], [3.14, 3.6, 28.51], [-2.32, 7.21, 25.7], [3.31, 3.83, 26.12], [-0.36, 5.61, 26.12], [0.54, 1.35, 25.32], [2.32, 4.59, 24.31], [0.08, 5.48, 43.75], [0.92, 7.22, 43.39], [2.08, 7.22, 43.0], [-1.61, 2.0, 42.59], [4.16, 5.48, 42.13], [-1.58, 2.0, 40.51], [4.24, 5.48, 40.08], [0.53, 7.23, 39.63], [1.67, 7.25, 39.18], [2.66, 5.45, 38.79], [1.83, 7.17, 37.14], [2.83, 5.36, 36.75], [3.96, 5.44, 36.27], [0.23, 7.25, 35.79], [1.23, 5.45, 35.4], [0.4, 7.17, 33.75], [1.4, 5.36, 33.36], [2.52, 5.44, 32.88], [3.65, 5.51, 32.4], [-0.2, 5.45, 32.01], [3.81, 5.43, 30.36], [-0.05, 5.45, 29.95], [1.06, 5.41, 29.43], [2.17, 5.38, 28.91], [-1.7, 1.93, 28.75], [2.35, 5.41, 26.91], [-1.34, 1.98, 26.76], [-0.3, 8.93, 26.05], [0.61, 5.88, 25.36], [1.99, 7.34, 25.18], [0.08, 8.96, 43.75], [-3.93, 5.48, 43.39], [-2.77, 5.48, 43.0], [-1.61, 5.48, 42.59], [-0.69, 3.74, 42.13], [-1.58, 5.48, 40.51], [-0.61, 3.74, 40.08], [-4.32, 5.49, 39.63], [-3.18, 5.51, 39.18], [-2.19, 3.71, 38.79], [-3.02, 5.43, 37.14], [-2.02, 3.62, 36.75], [-0.89, 3.7, 36.27], [0.23, 0.3, 35.79], [1.23, 8.93, 35.4], [-4.45, 5.43, 33.75], [1.4, 8.84, 33.36], [-2.33, 3.7, 32.88], [-1.2, 3.77, 32.4], [-0.2, 8.93, 32.01], [-1.03, 3.69, 30.36], [-0.11, 8.92, 29.91], [1.06, 8.92, 29.52], [-2.63, 3.7, 29.14], [-1.75, 5.52, 28.72], [-2.43, 3.71, 27.18], [-1.34, 5.37, 26.76], [-0.4, 1.67, 26.09], [0.91, 8.82, 25.98], [-2.97, 4.95, 24.81]], "largest_force_eV_per_A": 0.058}, "notes_on_the_results": {"warnings": ["The joined cell has rearranged, moving an atom of Li in Li₂CN₂ by 1.4 Å, and another search could end elsewhere."]}, "run_times": ["structure search with the learned potential PET-MAD and D3 (170 atoms): 830 s on 16 vCPUs (AMD EPYC).", "r²SCAN+rVV10 potentials and edges of a bulk crystal in our DFT code, 2 runs (5 to 10 atoms): 3 to 12 s each on 16 vCPUs (AMD EPYC).", "HSE06 band edges of a bulk crystal in our DFT code, 2 runs (5 to 10 atoms): 5 to 7 s each on 16 vCPUs (AMD EPYC).", "r²SCAN+rVV10 relaxation of a slab in our DFT code, 3 runs (80 to 170 atoms): 29 to 177 s each on 16 vCPUs (AMD EPYC).", "r²SCAN+rVV10 single point of a slab in our DFT code, 3 runs (80 to 170 atoms): 22 to 104 s each on 16 vCPUs (AMD EPYC)."]}